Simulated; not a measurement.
{"series": "On SnF₄(001), one Sn atom takes one PEt₃ after another", "what_changes": "their number", "about": "These values are gathered from the members' own records, and the series may have further members that aren't given here. A pair of members is compared in the methods that have both. The methods disagree on it if two put it in opposite orders, each by more than any stated margin, and it's otherwise too close to tell if one is within that margin. Signs are counted likewise. A percentage is null where the mean size is within the margin. Agreement between methods doesn't show that they're right.", "quantities": [{"quantity": "the energy to take up the last ligand, in eV", "methods_and_checks": ["A model of a step in thermal atomic layer etching. Materials and reagents are varied systematically, so this pair needn't be a known or workable etch. Each value is the energy of its equation's right side less the left, so a large positive one is a very unfavourable step. What isn't in square brackets is a gas. Each gas is the one written molecule, though some would condense or form dimers, as those of Al and Ga do strongly. Plane-wave PAW DFT, with no zero-point terms. Learned potentials proposed the structures, r²SCAN+rVV10 converged them, and any other method is a single point on those. RPBE has no dispersion term, so can put a state that dispersion binds, as it does a large adsorbed molecule, far too high. This sort of step hasn't been checked against measurements on surfaces. With two or more ligands on the atom, one search alone can miss a far lower form. "], "members": [{"member": "1", "note": "[surface] + PEt₃ → [Sn with 1 PEt₃]. PEt₃ is triethylphosphine. By a learned potential, the surface with 1 PEt₃ on its Sn atom is metastable by about 0.3 eV.", "r²SCAN+rVV10": -2.85, "HSE06-D3(BJ)": -2.66, "rev-vdW-DF2": -2.81, "RPBE": -1.49, "ωB97M-V": -2.74}, {"member": "2", "note": "[Sn with 1 PEt₃] + PEt₃ → [Sn with 2 PEt₃]. With 2 PEt₃, the Sn atom has moved 3.2 Å from its site, and is already partly removed. PEt₃ is triethylphosphine. By a learned potential, the surface with 2 PEt₃ on its Sn atom is metastable by about 2.4 eV.", "r²SCAN+rVV10": 0.0, "HSE06-D3(BJ)": -0.28, "rev-vdW-DF2": -0.15, "ωB97M-V": 0.02}]}, {"quantity": "the energy for the atom to leave with its ligands, in eV", "methods_and_checks": ["A model of a step in thermal atomic layer etching. Materials and reagents are varied systematically, so this pair needn't be a known or workable etch. Each value is the energy of its equation's right side less the left, so a large positive one is a very unfavourable step. What isn't in square brackets is a gas. Each gas is the one written molecule, though some would condense or form dimers, as those of Al and Ga do strongly. Plane-wave PAW DFT, with no zero-point terms. Learned potentials proposed the structures, r²SCAN+rVV10 converged them, and any other method is a single point on those. RPBE has no dispersion term, so can put a state that dispersion binds, as it does a large adsorbed molecule, far too high. This sort of step hasn't been checked against measurements on surfaces. With two or more ligands on the atom, one search alone can miss a far lower form. "], "members": [{"member": "1", "note": "[Sn with 1 PEt₃] → [vacancy] + SnF₄(PEt₃). By a learned potential, the surface with 1 PEt₃ on its Sn atom is metastable by about 0.3 eV.", "r²SCAN+rVV10": 5.7, "HSE06-D3(BJ)": 5.07, "rev-vdW-DF2": 4.56, "RPBE": 1.85, "ωB97M-V": 5.5}, {"member": "2", "note": "[Sn with 2 PEt₃] → [vacancy] + SnF₄(PEt₃)₂. With 2 PEt₃, the Sn atom has moved 3.2 Å from its site, and is already partly removed. By a learned potential, the surface with 2 PEt₃ on its Sn atom is metastable by about 2.4 eV.", "r²SCAN+rVV10": 4.36, "HSE06-D3(BJ)": 4.1, "rev-vdW-DF2": 3.56, "RPBE": 1.08, "ωB97M-V": 4.23}], "agreement": {"margin": 0.03, "all methods but RPBE": {"on_each_member's_sign": {"agree": 2, "disagree": 0}, "on_each_pair's_order": {"agree": 1, "disagree": 0}}, "all methods": {"on_each_member's_sign": {"agree": 2, "disagree": 0}, "on_each_pair's_order": {"agree": 1, "disagree": 0}}, "HSE06-D3(BJ) against r²SCAN+rVV10": {"on_each_member's_sign": {"agree": 2, "disagree": 0}, "on_each_pair's_order": {"agree": 1, "disagree": 0}, "mean_difference": -0.445, "mean_absolute_difference_as_percent_of_the_mean_size": 8.8, "mean_absolute_difference_in_changes_between_members_as_percent_of_their_mean_size": 27.6}, "rev-vdW-DF2 against r²SCAN+rVV10": {"on_each_member's_sign": {"agree": 2, "disagree": 0}, "on_each_pair's_order": {"agree": 1, "disagree": 0}, "mean_difference": -0.97, "mean_absolute_difference_as_percent_of_the_mean_size": 19.3, "mean_absolute_difference_in_changes_between_members_as_percent_of_their_mean_size": 25.4}, "ωB97M-V against r²SCAN+rVV10": {"on_each_member's_sign": {"agree": 2, "disagree": 0}, "on_each_pair's_order": {"agree": 1, "disagree": 0}, "mean_difference": -0.165, "mean_absolute_difference_as_percent_of_the_mean_size": 3.3, "mean_absolute_difference_in_changes_between_members_as_percent_of_their_mean_size": 5.2}, "RPBE against r²SCAN+rVV10": {"on_each_member's_sign": {"agree": 2, "disagree": 0}, "on_each_pair's_order": {"agree": 1, "disagree": 0}, "mean_difference": -3.57, "mean_absolute_difference_as_percent_of_the_mean_size": 70.9, "mean_absolute_difference_in_changes_between_members_as_percent_of_their_mean_size": 42.5}}}, {"quantity": "the energy of the whole removal from this site, in eV", "methods_and_checks": ["A model of a step in thermal atomic layer etching. Materials and reagents are varied systematically, so this pair needn't be a known or workable etch. Each value is the energy of its equation's right side less the left, so a large positive one is a very unfavourable step. What isn't in square brackets is a gas. Each gas is the one written molecule, though some would condense or form dimers, as those of Al and Ga do strongly. Plane-wave PAW DFT, with no zero-point terms. Learned potentials proposed the structures, r²SCAN+rVV10 converged them, and any other method is a single point on those. RPBE has no dispersion term, so can put a state that dispersion binds, as it does a large adsorbed molecule, far too high. This sort of step hasn't been checked against measurements on surfaces. With two or more ligands on the atom, one search alone can miss a far lower form. "], "members": [{"member": "1", "note": "[surface] + PEt₃ → [vacancy] + SnF₄(PEt₃).", "r²SCAN+rVV10": 2.84, "HSE06-D3(BJ)": 2.41, "rev-vdW-DF2": 1.74, "RPBE": 0.35, "ωB97M-V": 2.76}, {"member": "2", "note": "[surface] + 2 PEt₃ → [vacancy] + SnF₄(PEt₃)₂.", "r²SCAN+rVV10": 1.5, "HSE06-D3(BJ)": 1.16, "rev-vdW-DF2": 0.59, "RPBE": -0.23, "ωB97M-V": 1.52}], "agreement": {"margin": 0.03, "all methods but RPBE": {"on_each_member's_sign": {"agree": 2, "disagree": 0}, "on_each_pair's_order": {"agree": 1, "disagree": 0}}, "all methods": {"on_each_member's_sign": {"agree": 1, "disagree": 1}, "on_each_pair's_order": {"agree": 1, "disagree": 0}}, "HSE06-D3(BJ) against r²SCAN+rVV10": {"on_each_member's_sign": {"agree": 2, "disagree": 0}, "on_each_pair's_order": {"agree": 1, "disagree": 0}, "mean_difference": -0.385, "mean_absolute_difference_as_percent_of_the_mean_size": 17.7, "mean_absolute_difference_in_changes_between_members_as_percent_of_their_mean_size": 6.7}, "rev-vdW-DF2 against r²SCAN+rVV10": {"on_each_member's_sign": {"agree": 2, "disagree": 0}, "on_each_pair's_order": {"agree": 1, "disagree": 0}, "mean_difference": -1.0, "mean_absolute_difference_as_percent_of_the_mean_size": 46.3, "mean_absolute_difference_in_changes_between_members_as_percent_of_their_mean_size": 14.2}, "ωB97M-V against r²SCAN+rVV10": {"on_each_member's_sign": {"agree": 2, "disagree": 0}, "on_each_pair's_order": {"agree": 1, "disagree": 0}, "mean_difference": -0.03, "mean_absolute_difference_as_percent_of_the_mean_size": 2.3, "mean_absolute_difference_in_changes_between_members_as_percent_of_their_mean_size": 7.5}, "RPBE against r²SCAN+rVV10": {"on_each_member's_sign": {"agree": 1, "disagree": 1}, "on_each_pair's_order": {"agree": 1, "disagree": 0}, "mean_difference": -2.11, "mean_absolute_difference_as_percent_of_the_mean_size": 97.2, "mean_absolute_difference_in_changes_between_members_as_percent_of_their_mean_size": 56.7}}}, {"quantity": "the energy of the whole removal from the bulk crystal, in eV", "methods_and_checks": ["A model of a step in thermal atomic layer etching. Materials and reagents are varied systematically, so this pair needn't be a known or workable etch. Each value is the energy of its equation's right side less the left, so a large positive one is a very unfavourable step. What isn't in square brackets is a gas. Each gas is the one written molecule, though some would condense or form dimers, as those of Al and Ga do strongly. Plane-wave PAW DFT, with no zero-point terms. Learned potentials proposed the structures, r²SCAN+rVV10 converged them, and any other method is a single point on those. RPBE has no dispersion term, so can put a state that dispersion binds, as it does a large adsorbed molecule, far too high. This sort of step hasn't been checked against measurements on surfaces. With two or more ligands on the atom, one search alone can miss a far lower form. "], "members": [{"member": "1", "note": "[Sn's share of the crystal] + PEt₃ → SnF₄(PEt₃).", "r²SCAN+rVV10": 0.41, "HSE06-D3(BJ)": 0.12, "rev-vdW-DF2": -0.07, "RPBE": -0.82, "ωB97M-V": 0.42}, {"member": "2", "note": "[Sn's share of the crystal] + 2 PEt₃ → SnF₄(PEt₃)₂.", "r²SCAN+rVV10": -0.93, "HSE06-D3(BJ)": -1.14, "rev-vdW-DF2": -1.22, "RPBE": -1.4, "ωB97M-V": -0.82}], "agreement": {"margin": 0.03, "all methods but RPBE": {"on_each_member's_sign": {"agree": 1, "disagree": 1}, "on_each_pair's_order": {"agree": 1, "disagree": 0}}, "all methods": {"on_each_member's_sign": {"agree": 1, "disagree": 1}, "on_each_pair's_order": {"agree": 1, "disagree": 0}}, "HSE06-D3(BJ) against r²SCAN+rVV10": {"on_each_member's_sign": {"agree": 2, "disagree": 0}, "on_each_pair's_order": {"agree": 1, "disagree": 0}, "mean_difference": -0.25, "mean_absolute_difference_as_percent_of_the_mean_size": 37.3, "mean_absolute_difference_in_changes_between_members_as_percent_of_their_mean_size": 6.0}, "rev-vdW-DF2 against r²SCAN+rVV10": {"on_each_member's_sign": {"agree": 1, "disagree": 1}, "on_each_pair's_order": {"agree": 1, "disagree": 0}, "mean_difference": -0.385, "mean_absolute_difference_as_percent_of_the_mean_size": 57.5, "mean_absolute_difference_in_changes_between_members_as_percent_of_their_mean_size": 14.2}, "ωB97M-V against r²SCAN+rVV10": {"on_each_member's_sign": {"agree": 2, "disagree": 0}, "on_each_pair's_order": {"agree": 1, "disagree": 0}, "mean_difference": 0.06, "mean_absolute_difference_as_percent_of_the_mean_size": 9.0, "mean_absolute_difference_in_changes_between_members_as_percent_of_their_mean_size": 7.5}, "RPBE against r²SCAN+rVV10": {"on_each_member's_sign": {"agree": 1, "disagree": 1}, "on_each_pair's_order": {"agree": 1, "disagree": 0}, "mean_difference": -0.85, "mean_absolute_difference_as_percent_of_the_mean_size": 126.9, "mean_absolute_difference_in_changes_between_members_as_percent_of_their_mean_size": 56.7}}}]}